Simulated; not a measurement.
{"property": "local vibrational modes of a defect", "host": "germanium", "formula": "Ge", "defect": "N on a site of Ge paired with a vacancy of Ge", "symbol": "N_Ge–v_Ge", "charge": "0", "method": "Plane-wave PAW DFT in VASP 6.6.1, in the meta-GGA r²SCAN, was to relax the defect in a supercell, of 64 sites with a 2×2×2 k-mesh, and find its modes by finite displacements. The form and spin that it starts from were the lowest at this charge in HSE06, in a search of many sites, shapes and spins in our DFT code, on an earlier build, in which this charge is stable for some Fermi levels. That leaves out states whose carrier spreads into the host's bands. Such a search misses a lower form in about 4% of cases.", "no_result_in_r²SCAN_in_that_cell": "Its highest filled level and its lowest empty one nearly coincide. So it has no wavenumbers here, which doesn't show that the real defect lacks local modes.", "run_times": ["r²SCAN relaxation, force constants and local modes, in VASP, with no result: 3,261 s on 32 vCPUs (Intel Xeon)."]}